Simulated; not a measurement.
{"series": "Single impacts of Ar at 50 eV on Mo(110), at 55° from the normal, aimed at point 2 of an evenly scattered sequence", "what_changes": "the surface's ending or coverage, and with it the atoms at the aim", "about": "These values are gathered from the members' own records, and the series may have further members that aren't given here. A pair of members is compared in the methods that have both. The methods disagree on it if two put it in opposite orders, each by more than any stated margin, and it's otherwise too close to tell if one is within that margin. Signs are counted likewise. A percentage is null where the mean size is within the margin. Agreement between methods doesn't show that they're right.", "quantities": [{"quantity": "the share of its energy that the projectile takes away, in %", "methods_and_checks": [{"for": ["Mo(110), with half a layer of O in threefold hollows (2×1)"], "about": "Each value is from one trajectory of a neutral atom into a slab at rest, by Born–Oppenheimer dynamics in VASP in the functional that is named. It hasn't been checked against measurements. The periodic cells are small, which can change what leaves and the damage. Such cells were tested against much larger ones with Ar, on a learned potential. Where either cell lost an atom off its top, both lost as many in about 70%. The counts of broken bonds differed by 28% of their mean. Bonds are judged by distance."}, {"for": ["bare Mo(110)"], "about": "Each value is from one trajectory of a neutral atom into a slab at rest, by Born–Oppenheimer dynamics in VASP in the functional that is named. In r²SCAN this method passed our check against measured scattering and trapping of noble gases on Pt and W, which doesn't test damage or sputtering. The periodic cells are small, which can change what leaves and the damage. Such cells were tested against much larger ones with Ar, on a learned potential. Where either cell lost an atom off its top, both lost as many in about 70%. The counts of broken bonds differed by 28% of their mean. Bonds are judged by distance."}], "members": [{"member": "Mo(110), with half a layer of O in threefold hollows (2×1)", "note": "In r²SCAN: The Ar is reflected, and keeps 24.72 eV (49.4% of its energy). Nothing else leaves within 374 fs. Once relaxed, atoms of the slab that have moved by over 1 Å: 3 O (the deepest began 1.1 Å above the host's top). The furthest move is 5.27 Å. Bonds between its remaining atoms that are broken: 7 Mo–O. New ones: 5 Mo–O (1.71 to 2.06 Å).", "r²SCAN": 49.4}, {"member": "bare Mo(110)", "note": "In r²SCAN: The Ar is reflected, and keeps 30.14 eV (60.3% of its energy). Nothing else leaves within 313 fs. No bond is left broken or new.", "r²SCAN": 60.3}]}, {"quantity": "the projectile's greatest depth beneath the top layer of Mo atoms, in Å", "methods_and_checks": [{"for": ["Mo(110), with half a layer of O in threefold hollows (2×1)"], "about": "Each value is from one trajectory of a neutral atom into a slab at rest, by Born–Oppenheimer dynamics in VASP in the functional that is named. It hasn't been checked against measurements. That layer's height is the one above which the slab at rest has about one such atom per 30 Å²."}, {"for": ["bare Mo(110)"], "about": "Each value is from one trajectory of a neutral atom into a slab at rest, by Born–Oppenheimer dynamics in VASP in the functional that is named. In r²SCAN this method passed our check against measured scattering and trapping of noble gases on Pt and W, which doesn't test damage or sputtering. That layer's height is the one above which the slab at rest has about one such atom per 30 Å²."}], "members": [{"member": "Mo(110), with half a layer of O in threefold hollows (2×1)", "note": "Its highest Mo, which is bonded to 10 Mo and 2 O, lies 0.0 Å above that layer, and its highest atom of any kind 1.1 Å.", "r²SCAN": -1.69}, {"member": "bare Mo(110)", "note": "Its highest Mo, which is bonded to 10 Mo, lies 0.0 Å above that layer, and its highest atom of any kind 0.0 Å.", "r²SCAN": -1.1}]}, {"quantity": "the greatest kinetic energy of any of the slab's atoms, in eV", "methods_and_checks": [{"for": ["Mo(110), with half a layer of O in threefold hollows (2×1)"], "about": "Each value is from one trajectory of a neutral atom into a slab at rest, by Born–Oppenheimer dynamics in VASP in the functional that is named. It hasn't been checked against measurements."}, {"for": ["bare Mo(110)"], "about": "Each value is from one trajectory of a neutral atom into a slab at rest, by Born–Oppenheimer dynamics in VASP in the functional that is named. In r²SCAN this method passed our check against measured scattering and trapping of noble gases on Pt and W, which doesn't test damage or sputtering."}], "members": [{"member": "Mo(110), with half a layer of O in threefold hollows (2×1)", "r²SCAN": 4.82}, {"member": "bare Mo(110)", "r²SCAN": 11.56}]}, {"quantity": "the potential energy at the step with the greatest force on the projectile, in eV", "methods_and_checks": ["Single points in VASP on structures from one r²SCAN trajectory for each member, counted from the slab at rest and the projectile far away. All the methods share those structures, and what an impact leaves is partly chance, so their agreement doesn't make a jump between members a trend. No such energy has been checked against a measurement."], "members": [{"member": "Mo(110), with half a layer of O in threefold hollows (2×1)", "r²SCAN": 11.85, "r²SCAN+rVV10": 11.61, "PBEsol": 10.83, "RPBE": 12.79}, {"member": "bare Mo(110)", "r²SCAN": 18.9, "r²SCAN+rVV10": 18.68, "PBEsol": 17.8, "RPBE": 19.6}], "agreement": {"margin": 0.2, "all methods": {"on_each_member's_sign": {"agree": 2, "disagree": 0}, "on_each_pair's_order": {"agree": 1, "disagree": 0}}, "r²SCAN+rVV10 against r²SCAN": {"on_each_member's_sign": {"agree": 2, "disagree": 0}, "on_each_pair's_order": {"agree": 1, "disagree": 0}, "mean_difference": -0.23, "mean_absolute_difference_as_percent_of_the_mean_size": 1.5, "mean_absolute_difference_in_changes_between_members_as_percent_of_their_mean_size": 0.3}, "PBEsol against r²SCAN": {"on_each_member's_sign": {"agree": 2, "disagree": 0}, "on_each_pair's_order": {"agree": 1, "disagree": 0}, "mean_difference": -1.06, "mean_absolute_difference_as_percent_of_the_mean_size": 6.9, "mean_absolute_difference_in_changes_between_members_as_percent_of_their_mean_size": 1.1}, "RPBE against r²SCAN": {"on_each_member's_sign": {"agree": 2, "disagree": 0}, "on_each_pair's_order": {"agree": 1, "disagree": 0}, "mean_difference": 0.82, "mean_absolute_difference_as_percent_of_the_mean_size": 5.3, "mean_absolute_difference_in_changes_between_members_as_percent_of_their_mean_size": 3.4}}}]}